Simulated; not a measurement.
{"material": "Pm-3m NbO(110) on R3m GeTe(11-20)", "family": "metals on semiconductors and insulators", "design": {"substrate": "GeTe", "film": "NbO", "fit": 1}, "method": "One abrupt interface between two stoichiometric slabs in vacuum, at 0 K, with the film strained to the substrate. Indices are on the axes of each space group's standard setting. Each crystal was relaxed beforehand in r²SCAN+rVV10 in VASP. The learned potential PET-MAD ranked its faces and endings, and with D3 chose the arrangement, and but for magnetic metals and some other magnets set the film's thinning and inner displacements and each slab's far face, which DFT holds as they are. r²SCAN+rVV10 in our DFT code (PAW, 480 eV, dipole correction) relaxed up to 6 Å on each side of the interface, and the same atoms of each slab alone, for up to three pairs of endings. The values are those of the pair with the highest work of separation less the cost of its two cuts, which is the potential's less what the bare slabs gain in DFT. Band edges are those of the unstrained bulk crystals in HSE06, plus any spin–orbit shift, lined up by the atoms' potentials in each slab's middle, and followed to the interface along any field there. The spin–orbit shifts of GeTe are HSE06's own, on that build. They're how far the whole zone's edges move, against the mean potential, when the coupling is turned on.", "check_against_measurements": {"summary": "The barriers were compared with published measurements on 249 pairs, whatever face was measured and with a pair's two barriers related by its measured gap, and were 0.45 eV off for electrons and 0.53 for holes (root mean square), with the largest misses on wide gaps. Their differences between two substrates under one metal beat predicting none, though for electrons only narrowly without the gaps of over 5 eV, but those between two metals on one substrate didn't: they were 0.44 eV off against 0.38, though 70% of those measured at 0.2 eV or more had the right sign. The works were compared with those of 62 pairs, mostly from liquid drops on ceramics or glass and then raised by 28% (the median by which the solid metals' calculated surface energies exceed their liquids' measured surface tensions), and were 0.76 J/m² too high on average, most of all on nitrides, SiC and diamond, and their differences were worse than predicting none (1.04 against 0.54 J/m²). The dipole is unchecked. Where two metals' barriers were calculated to differ by 0.65 eV or more, the measured difference was typically a third of that, so a ranking of metals is the calculation's, and may not hold in real contacts. The 25 electron barriers that were calculated at 0.6 eV or less, with 1.5 eV or more for holes, were 0.5 eV too low on average. About a fifth of the library was added after this comparison: most of its magnets, ordered alloys and semimetals, every crystal of over 24 atoms, and those with Pr, Nd or a noble gas. Eleven electron barriers with those metals, seven of them Cr's, were then 0.77 eV off, or 0.43 without Cr on BN, which was 2.2 eV too low. Three more were stopped unfinished.", "properties": {"electron barrier": {"bar": "missed, with an error in a change of substrate of 0.63 eV, against a bar of 0.40 and 1.31 for predicting no change", "least_change_taken_as_resolved": "0.65 eV"}, "hole barrier": {"bar": "missed, with an error in a change of substrate of 0.80 eV, against a bar of 0.40 and 1.71 for predicting no change", "least_change_taken_as_resolved": "0.8 eV"}}, "failed": {"a barrier's change between two metals on one substrate": "an error of 0.44 eV, against a bar of 0.40 and 0.38 for predicting no change", "work of separation": "an error in a change of 1.04 J/m², against a bar of 0.45 and 0.54 for predicting no change"}}, "known_limit": "Against measurements of liquid metals on crystals with a gap, this method's works of separation did worse than predicting no change. They are those of ideal, clean faces, and can be many times the measured ones, above all on diamond, SiC and nitrides. Our DFT code often warns that a k-mesh, which is shifted off Γ, lacks the crystal's symmetry. For 107 bulk crystals with that warning, the HSE06 gaps were within 0.1 eV of VASP's. Its effect on the slabs is untested.", "warnings": ["Nothing tests how far the two crystals would react in time, or whether this interface could be grown. Other faces, endings or oxygen contents can give very different values."], "caution": "Some of these results are doubtful; see the notes after them.", "substrate": {"formula": "GeTe", "space_group": "R3m", "lattice_lengths_A": [4.177, 4.177, 10.751], "face": "(11-20)", "cells_in_the_ending": 1, "outer_planes_before_relaxing": "GeTe, GeTe at 2.1 Å", "on_the_relaxed_bare_face": "each element's outermost atom lies at a depth of 0.0 Å for Te and 0.2 Å for Ge", "hse06_gap_eV": 0.6, "r2scan_rvv10_gap_without_spin_orbit_coupling_eV": 0.55, "spin_orbit_coupling_included": true, "bare_ionisation_energy_eV": 4.68, "bare_electron_affinity_eV": 4.08}, "film": {"formula": "NbO", "space_group": "Pm-3m", "lattice_lengths_A": [4.208, 4.208, 4.208], "face": "(110)", "cells_in_the_ending": 1, "outer_planes_before_relaxing": "NbO, NbO at 1.5 Å, Nb₂O₂ at 3.0 Å (the cut goes through a plane of Nb₂O₂, and leaves it partly filled, with NbO)", "on_the_relaxed_bare_face": "each element's outermost atom lies at a depth of 0.0 Å for O and 0.4 Å for Nb", "note": "The lattice lengths are the unstrained crystal's, and the bare levels the strained film's.", "bare_work_function_eV": 2.65}, "fit": "1 cell of NbO(110) on 1 of GeTe(11-20), with [001] along [1-10-1], in 25.9 Å² and 46 atoms; the film is strained by +4.3% and −0.8% in the plane and −1.1% along its normal", "values": {"electron_barrier_eV": 0.14, "hole_barrier_eV": 0.46, "work_of_separation_J_per_m2": 1.34, "shortest_distance_across_A": 2.68, "interface_dipole_eV": -1.57}, "standard_errors": {"electron_barrier_eV": 0.2, "hole_barrier_eV": 0.2, "interface_dipole_eV": 0.2}, "definitions": {"electron_barrier_eV": "The substrate's conduction edge less the Fermi level.", "hole_barrier_eV": "The Fermi level less the substrate's valence edge.", "work_of_separation_J_per_m2": "The energy to part the interface into two relaxed slabs, with the film still strained.", "shortest_distance_across_A": "The shortest distance between an atom of the substrate and one of the film.", "interface_dipole_eV": "How far joining raises the film's levels against the substrate's, from where a common vacuum level puts them.", "standard_errors": "Rough allowances for tied endings, a field in a slab, charge in r²SCAN's bands or a semimetal's gap on the k-mesh. They aren't statistical, and leave out the method's own error."}, "search": ["the learned potential PET-MAD, with D3's dispersion, relaxed 32 placings, and has a work of separation of 1.25 J/m² for this one", "GeTe ends, before relaxing and in one cell of its face, in GeTe, GeTe at 2.1 Å", "NbO ends, before relaxing and in one cell of its face, in NbO, NbO at 1.5 Å, Nb₂O₂ at 3.0 Å (the cut goes through a plane of Nb₂O₂, and leaves it partly filled, with NbO)"], "other_endings": [], "bonding": "shortest distance across 2.68 Å (Nb–Ge, the film's atom first); contacts within 1.17 times their covalent radii and 0.7 Å of both atoms' shortest: Nb–Ge 3.9 per nm² at 2.68 Å, Nb–Te 3.9 per nm² at 2.87 Å", "structure": {"cell_A": [[4.32, 0.0, 0.0], [0.281, 6.002, 0.0], [0.0, 0.0, 48.0]], "symbols": "Ge Te Ge Te Ge Te Ge Te Ge Te Ge Te Ge Te Ge Te Ge Te Ge Te Ge Te Nb O Nb O Nb Nb O O Nb O Nb Nb O O Nb O Nb Nb O O Nb O Nb O", "substrate_atoms": 22, "positions_from_the_learned_potential_A": [[4.02, 0.07, 6.94], [4.1, 2.76, 6.67], [2.08, 2.94, 8.55], [2.08, 5.78, 8.74], [4.23, 0.08, 11.01], [4.14, 2.79, 10.94], [2.28, 2.99, 13.0], [2.13, 5.79, 13.0], [4.58, 5.99, 15.09], [4.15, 2.79, 15.09], [2.28, 2.99, 17.18], [2.13, 5.79, 17.18], [4.58, 5.99, 19.26], [4.15, 2.79, 19.26], [2.28, 2.99, 21.35], [2.13, 5.79, 21.35], [4.17, 0.02, 23.3], [4.16, 2.76, 23.47], [2.1, 2.83, 25.6], [2.08, 5.69, 25.69], [4.29, 5.98, 27.42], [4.16, 2.61, 27.54], [4.04, 1.5, 40.93], [1.9, 1.28, 41.33], [1.85, 0.26, 39.6], [4.12, 3.1, 39.8], [4.18, 4.58, 38.39], [4.04, 1.59, 38.32], [1.87, 1.6, 38.16], [2.01, 4.52, 38.49], [1.94, 3.2, 36.82], [3.97, 0.12, 36.84], [4.03, 1.66, 35.36], [4.17, 4.69, 35.33], [2.01, 4.66, 35.35], [1.87, 1.67, 35.35], [1.81, 0.2, 33.9], [4.09, 3.12, 33.9], [4.17, 4.59, 32.41], [4.03, 1.56, 32.34], [1.86, 1.52, 32.24], [2.02, 4.61, 32.54], [1.98, 3.27, 31.11], [3.95, 0.1, 30.95], [4.17, 4.49, 29.72], [2.02, 4.47, 29.53]], "relaxed_positions_A": [[4.02, 0.07, 6.94], [4.1, 2.76, 6.67], [2.08, 2.94, 8.55], [2.08, 5.78, 8.74], [4.23, 0.08, 11.01], [4.14, 2.79, 10.94], [2.28, 2.99, 13.0], [2.13, 5.79, 13.0], [4.58, 5.99, 15.09], [4.15, 2.79, 15.09], [2.28, 2.99, 17.18], [2.13, 5.79, 17.18], [4.58, 5.99, 19.26], [4.15, 2.79, 19.26], [2.28, 2.99, 21.35], [2.13, 5.79, 21.35], [4.23, 0.01, 23.36], [4.16, 2.76, 23.4], [2.13, 2.92, 25.55], [2.1, 5.75, 25.63], [4.32, 6.01, 27.44], [4.15, 2.66, 27.48], [4.06, 1.51, 40.94], [1.91, 1.29, 41.34], [1.86, 0.27, 39.61], [4.13, 3.11, 39.81], [4.2, 4.59, 38.4], [4.05, 1.6, 38.32], [1.89, 1.61, 38.16], [2.03, 4.52, 38.5], [1.96, 3.21, 36.83], [3.99, 0.13, 36.85], [4.04, 1.67, 35.37], [4.18, 4.7, 35.34], [2.02, 4.67, 35.36], [1.88, 1.68, 35.36], [1.83, 0.21, 33.91], [4.12, 3.14, 33.92], [4.18, 4.59, 32.42], [4.05, 1.59, 32.34], [1.88, 1.55, 32.3], [2.02, 4.64, 32.53], [1.99, 3.26, 31.1], [3.96, 0.08, 30.99], [4.19, 4.52, 29.66], [2.03, 4.42, 29.5]], "largest_force_eV_per_A": 0.06}, "notes_on_the_results": {"warnings": ["The Fermi level has reached r²SCAN's own conduction band, whose carriers hold it back, so the barriers are less sure. The edges are read just behind the relaxed atoms.", "The comparison with measurements had no search of the whole zone, and took every spin–orbit shift from r²SCAN, so it doesn't test how the edges of GeTe are found here."]}, "run_times": ["structure search with the learned potential PET-MAD and D3 (46 atoms): 116 s on 16 vCPUs (AMD EPYC).", "r²SCAN+rVV10 potentials and edges of a bulk crystal in our DFT code (2 atoms): 11 s on 16 vCPUs (AMD EPYC).", "HSE06 band edges of a bulk crystal in our DFT code (2 atoms): 11 s on 16 vCPUs (AMD EPYC).", "r²SCAN+rVV10 relaxation of a slab in our DFT code, 3 runs (22 to 46 atoms): 35 to 155 s each on 16 vCPUs (AMD EPYC, Intel Xeon).", "r²SCAN+rVV10 single point of a slab in our DFT code, 3 runs (22 to 46 atoms): 13 to 66 s each on 16 vCPUs (AMD EPYC, Intel Xeon).", "HSE06 band edges of GeTe, at listed points and over the zone, in our DFT code (2 atoms): 11 s on 16 vCPUs (AMD EPYC).", "HSE06 band edges of GeTe over the zone, without and with spin–orbit coupling, each started from r²SCAN, in our DFT code (2 atoms): 110 s on 16 vCPUs (Intel Xeon)."]}